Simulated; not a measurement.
{"formula": "Cs4AtBr3", "space_group": "Cmmm", "property": "effective masses", "method": {"name": "r²SCAN+rVV10 without spin–orbit coupling or phonons, as the bare bands' conductivity masses, averaged over each edge's carriers at 300 K", "program": "The DFT code and BoltzTraP2 26.3.1"}, "notes": ["A carrier's mass is the harmonic mean over directions.", "The distance to the next band is the least at one k-point, among the states within 0.1 eV of the edge.", "Spin–orbit coupling on its heavy atoms can change the masses markedly.", "Values are capped at 50 mₑ. A heavier mass is only rough, and the interpolation's noise can make it far too light.", "The remaining notes are on the crystal's structure and ground state.", "Nearly all the compounds of At from which the hull is built are copies of like elements' compounds, so a missing competing phase is likelier than usual.", "Spin–orbit coupling, left out unless a result names it, is strong in At. In our r²SCAN tests it raised four astatides' formation energies by 0.2 eV per At atom, lowered KAtF₄'s by as much, and narrowed the astatides' gaps by up to 0.9 eV.", "The gap in r²SCAN+rVV10 is typically 20 to 30% too narrow, by our tests.", "With spin–orbit coupling a gap in r²SCAN+rVV10 is usually too narrow, so it needn't be nearer the real one than the gap without."], "caution": "Some of these results are doubtful; see the notes after them.", "values": {"electron_mass_mₑ": 0.36, "electron_density_of_states_mass_mₑ": 0.36, "effective_density_of_conduction_states_at_300_K_per_cm3": 5.3e+18, "conduction_bottom_at": "Γ", "distance_to_the_next_conduction_band_eV": 0.5, "hole_mass_mₑ": 3.2, "hole_masses_by_direction_mₑ": {"along c": 1.2, "along a": 14, "along b": "over 50"}, "hole_density_of_states_mass_mₑ": 5.0, "effective_density_of_valence_states_at_300_K_per_cm3": 2.8e+20, "valence_top_at": "Γ", "distance_to_the_next_valence_band_eV": 0.09}, "structure": {"cell": {"a": 10.431, "b": 14.766, "c": 5.223}, "sites": [["Cs", "4g", 0.2336, 0, 0], ["Cs", "4j", 0, 0.2422, 0.5], ["At", "2c", 0.5, 0, 0.5], ["Br", "2d", 0, 0, 0.5], ["Br", "4e", 0.25, 0.25, 0]], "relaxed_in": "r²SCAN+rVV10", "starting_structure": "a guess, made by putting other elements into another crystal's structure, with its cell estimated from like compounds, by learned potentials and a fit to DFT's volumes"}, "ground_state": {"method": "r²SCAN+rVV10", "program": "dft", "energy_above_hull_meV_per_atom": 54, "magnetic_order": "none"}, "notes_on_the_results": {"notes": ["Holes, whose edge lies at Γ: 1.18 mₑ along c, 13.7 along a and 260 along b, with a harmonic mean of 3.23. Their density-of-states mass, with all bands and valleys, is 4.98 mₑ. At the edge's own wavevector, the next band lies 0.18 eV lower. Among the states within 0.1 eV of the edge, that vertical distance falls to about 0.09 eV."], "on_the_method": {"known_error": "We have no test on bands as narrow as its holes', whose masses depend strongly on the functional, and whose real carriers often hop as small polarons."}}, "run_times": {"this_property": ["r²SCAN+rVV10 single point with band energies (8 atoms, 32 k-points, bands at 30 k-points): 31 s on 4 vCPUs (Intel Xeon).", "r²SCAN+rVV10 single point with band energies, 5 runs (8 atoms, 32 k-points): from 10 s (bands at 49 k-points) to 52 s (bands at 320 k-points) on 16 vCPUs (Intel Xeon), summing to 2.4 min.", "BoltzTraP2, band interpolation and Boltzmann transport (8 atoms, 4 bands, 360 irreducible k-points): 6 s on 4 vCPUs (Intel Xeon).", "Together these used 40 vCPU-minutes."]}}